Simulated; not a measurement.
{"material": "P6₃/mcm Hf₅Si₃(10-10) on Ia-3 Dy₂O₃(110)", "family": "metals on semiconductors and insulators", "design": {"substrate": "Dy2O3", "film": "Hf5Si3", "fit": 1}, "method": "One abrupt interface between two stoichiometric slabs in vacuum, at 0 K, with the film strained to the substrate. Indices are on the axes of each space group's standard setting. Each crystal was relaxed beforehand in r²SCAN+rVV10 in VASP. The learned potential PET-MAD ranked its faces and endings, and with D3 chose the arrangement, and but for magnetic metals and some other magnets set the film's thinning and inner displacements and each slab's far face, which DFT holds as they are. r²SCAN+rVV10 in our DFT code (PAW, 480 eV, dipole correction) relaxed up to 6 Å on each side of the interface, and the same atoms of each slab alone, for up to three pairs of endings. The values are those of the pair with the highest work of separation less the cost of its two cuts, which is the potential's less what the bare slabs gain in DFT. Band edges are those of the unstrained bulk crystals in HSE06, plus any spin–orbit shift from r²SCAN in VASP, lined up by the atoms' potentials in each slab's middle, and followed to the interface along any field there.", "check_against_measurements": {"summary": "The barriers were compared with published measurements on 249 pairs, whatever face was measured and with a pair's two barriers related by its measured gap, and were 0.45 eV off for electrons and 0.53 for holes (root mean square), with the largest misses on wide gaps. Their differences between two substrates under one metal beat predicting none, though for electrons only narrowly without the gaps of over 5 eV, but those between two metals on one substrate didn't: they were 0.44 eV off against 0.38, though 70% of those measured at 0.2 eV or more had the right sign. The works were compared with those of 62 pairs, mostly from liquid drops on ceramics or glass and then raised by 28% (the median by which the solid metals' calculated surface energies exceed their liquids' measured surface tensions), and were 0.76 J/m² too high on average, most of all on nitrides, SiC and diamond, and their differences were worse than predicting none (1.04 against 0.54 J/m²). The dipole is unchecked. Where two metals' barriers were calculated to differ by 0.65 eV or more, the measured difference was typically a third of that, so a ranking of metals is the calculation's, and may not hold in real contacts. The 25 electron barriers that were calculated at 0.6 eV or less, with 1.5 eV or more for holes, were 0.5 eV too low on average. About a fifth of the library was added after this comparison: most of its magnets, ordered alloys and semimetals, every crystal of over 24 atoms, and those with Pr, Nd or a noble gas. Eleven electron barriers with those metals, seven of them Cr's, were then 0.77 eV off, or 0.43 without Cr on BN, which was 2.2 eV too low. Three more were stopped unfinished.", "properties": {"electron barrier": {"bar": "missed, with an error in a change of substrate of 0.63 eV, against a bar of 0.40 and 1.31 for predicting no change", "least_change_taken_as_resolved": "0.65 eV"}, "hole barrier": {"bar": "missed, with an error in a change of substrate of 0.80 eV, against a bar of 0.40 and 1.71 for predicting no change", "least_change_taken_as_resolved": "0.8 eV"}}, "failed": {"a barrier's change between two metals on one substrate": "an error of 0.44 eV, against a bar of 0.40 and 0.38 for predicting no change", "work of separation": "an error in a change of 1.04 J/m², against a bar of 0.45 and 0.54 for predicting no change"}}, "known_limit": "Against measurements of liquid metals on crystals with a gap, this method's works of separation did worse than predicting no change. They are those of ideal, clean faces, and can be many times the measured ones, above all on diamond, SiC and nitrides. Where our DFT code holds a lanthanide's 4f shell in the core, it uses pslibrary's PAW files with an added f projector. That projector was set by agreement with VASP, so a repeat in VASP isn't wholly independent.", "warnings": ["The 4f electrons of Dy are held in the core, as for a trivalent atom, by pslibrary's PAW files with an added f projector that was set by agreement with VASP.", "Only those faces of Dy₂O₃ that have small cells were tried, so it may have one of lower energy.", "Nothing tests how far the two crystals would react in time, or whether this interface could be grown. Other faces, endings or oxygen contents can give very different values."], "caution": "Some of these results are doubtful; see the notes after them.", "substrate": {"formula": "Dy2O3", "space_group": "Ia-3", "lattice_lengths_A": [10.57, 10.57, 10.57], "face": "(110)", "cells_in_the_ending": 1, "outer_planes_before_relaxing": "DyO₃, Dy₃O₂ at 0.4 Å, O at 0.6 Å, Dy₃O₃ at 2.1 Å", "on_the_relaxed_bare_face": "each element's outermost atom lies at a depth of 0.0 Å for O and 0.2 Å for Dy", "hse06_gap_eV": 5.49, "r2scan_rvv10_gap_without_spin_orbit_coupling_eV": 4.43, "spin_orbit_coupling_included": true, "bare_ionisation_energy_eV": 6.06, "bare_electron_affinity_eV": 0.57}, "film": {"formula": "Hf5Si3", "space_group": "P6_3/mcm", "lattice_lengths_A": [7.846, 7.846, 5.456], "face": "(10-10)", "cells_in_the_ending": 1, "outer_planes_before_relaxing": "Hf₂, Hf₂ at 0.5 Å, Si₂ at 0.9 Å, Si₂ at 2.4 Å", "on_the_relaxed_bare_face": "each element's outermost atom lies at a depth of 0.0 Å for Hf and 0.8 Å for Si", "note": "The lattice lengths are the unstrained crystal's, and the bare levels the strained film's.", "bare_work_function_eV": 4.18}, "fit": "2 cells of Hf₅Si₃(10-10) on 1 of Dy₂O₃(110), with [1-21-3] along [1-1-1], in 79.0 Å² and 164 atoms; the film is strained by −3.1% and −4.7% in the plane and +2.5% along its normal", "values": {"electron_barrier_eV": 0.71, "hole_barrier_eV": 4.79, "work_of_separation_J_per_m2": 2.19, "shortest_distance_across_A": 2.07, "interface_dipole_eV": 2.91}, "standard_errors": {"work_of_separation_J_per_m2": 0.04, "electron_barrier_eV": 0.04, "hole_barrier_eV": 0.04, "interface_dipole_eV": 0.06, "shortest_distance_across_A": 0.01}, "definitions": {"electron_barrier_eV": "The substrate's conduction edge less the Fermi level.", "hole_barrier_eV": "The Fermi level less the substrate's valence edge.", "work_of_separation_J_per_m2": "The energy to part the interface into two relaxed slabs, with the film still strained.", "shortest_distance_across_A": "The shortest distance between an atom of the substrate and one of the film.", "interface_dipole_eV": "How far joining raises the film's levels against the substrate's, from where a common vacuum level puts them.", "standard_errors": "Rough allowances for tied endings, a field in a slab, charge in r²SCAN's bands or a semimetal's gap on the k-mesh. They aren't statistical, and leave out the method's own error."}, "search": ["the learned potential PET-MAD, with D3's dispersion, relaxed 48 placings of 6 pairs of endings, and has a work of separation of 2.27 J/m² for this one", "Dy₂O₃ ends, before relaxing and in one cell of its face, in DyO₃, Dy₃O₂ at 0.4 Å, O at 0.6 Å, Dy₃O₃ at 2.1 Å", "Hf₅Si₃ ends, before relaxing and in one cell of its face, in Hf₂, Hf₂ at 0.5 Å, Si₂ at 0.9 Å, Si₂ at 2.4 Å", "the potential has no spin, and was given Y in place of Dy"], "other_endings": ["in the same DFT with Dy₂O₃ ending in Dy₃O₃, DyO₃ at 0.4 Å, DyO₃ at 1.9 Å, Dy₃O₂ at 2.2 Å and Hf₅Si₃ ending in Hf₂Si₂, Hf₂ at 1.7 Å, Hf₂ at 2.3 Å, Si₂ at 2.7 Å, which ranks 0.08 J/m² behind: electron barrier 1.27 eV, hole barrier 4.22 eV, dipole +2.14 eV and work of separation 2.12 J/m², with a bare ionisation energy of 5.86 eV for Dy₂O₃, a bare work function of 3.78 eV for Hf₅Si₃ and Hf–O nearest across (its joined cell's furthest atom, of O, moved 1.88 Å; less sure, for a rearranged joined cell)", "in the same DFT with Dy₂O₃ ending in Dy₃O₃, DyO₃ at 0.4 Å, DyO₃ at 1.9 Å, Dy₃O₂ at 2.2 Å, which ranks 0.09 J/m² behind: electron barrier 0.79 eV, hole barrier 4.71 eV, dipole +3.03 eV and work of separation 2.11 J/m², with a bare ionisation energy of 5.86 eV for Dy₂O₃ and Hf–O nearest across (its joined cell's furthest atom, of Hf, moved 0.63 Å)", "another pair of endings ties with the first, in this ranking or in the potential's alone, so its values could have come first"], "bonding": "shortest distance across 2.07 Å (Hf–O, the film's atom first); contacts within 1.17 times their covalent radii and 0.7 Å of both atoms' shortest: Hf–O 11.4 per nm² at 2.07–2.58 Å, Hf–Dy 5.1 per nm² at 2.85–3.51 Å, Si–Dy 2.5 per nm² at 2.92–3.18 Å", "structure": {"cell_A": [[9.154, 0.0, 0.0], [-3.051, 8.63, 0.0], [0.0, 0.0, 44.8]], "symbols": "Dy O O O Dy Dy O O O Dy O Dy O O Dy Dy O O Dy O Dy O O O Dy Dy O O O Dy O Dy O O Dy Dy O O Dy O Dy O O O Dy Dy O O O Dy O Dy O O Dy Dy O O Dy O Dy O O O Dy Dy O O O Dy O Dy O O Dy Dy O O Dy O Dy O O O Dy Dy O O O Dy O Dy O O Dy Dy O O Dy O Hf Hf Si Si Hf Hf Hf Hf Si Si Si Si Hf Hf Hf Hf Hf Hf Si Si Hf Hf Hf Hf Si Si Si Si Hf Hf Hf Hf Hf Hf Si Si Hf Hf Hf Hf Si Si Si Si Hf Hf Hf Hf Hf Hf Si Si Hf Hf Hf Hf Si Si Si Si Hf Hf Hf Hf", "substrate_atoms": 100, "positions_from_the_learned_potential_A": [[1.73, 5.12, 6.9], [5.41, 7.99, 6.87], [5.15, 0.82, 6.86], [3.92, 5.13, 6.94], [4.37, 2.92, 7.11], [-1.75, 7.25, 7.12], [6.48, 3.27, 7.26], [2.04, 3.06, 7.19], [-0.43, 5.51, 7.07], [7.3, 1.18, 7.28], [-0.76, 8.54, 8.49], [4.39, 6.59, 8.49], [2.03, 6.39, 8.62], [-0.49, 2.27, 8.78], [-1.5, 4.28, 8.74], [1.5, 8.61, 8.81], [6.59, 6.32, 8.9], [4.01, 2.17, 9.13], [1.68, 2.01, 9.09], [6.78, 0.09, 9.14], [-1.33, 7.39, 10.51], [6.59, 3.24, 10.56], [4.06, 5.6, 10.53], [-0.47, 5.25, 10.64], [1.72, 5.67, 10.74], [7.81, 1.36, 10.72], [2.05, 3.47, 10.81], [0.83, 7.83, 10.88], [0.85, 0.79, 10.9], [4.39, 3.39, 10.96], [3.9, 8.62, 12.27], [7.43, 4.45, 12.35], [-2.32, 6.71, 12.36], [3.78, 1.84, 12.5], [4.58, 6.47, 12.59], [1.53, 2.16, 12.59], [-0.73, 2.48, 12.68], [2.32, 6.24, 12.82], [1.72, 8.49, 12.83], [5.25, 4.32, 12.91], [7.82, 0.94, 14.22], [2.2, 3.51, 14.29], [-0.85, 5.11, 14.3], [1.0, 0.86, 14.38], [-1.72, 7.27, 14.46], [4.38, 2.96, 14.46], [0.47, 7.7, 14.54], [5.11, 7.37, 14.61], [5.63, 1.09, 14.62], [1.33, 5.53, 14.7], [5.38, 4.23, 16.01], [1.33, 2.3, 16.09], [8.16, 2.11, 16.1], [2.58, 6.61, 16.24], [4.58, 0.0, 16.33], [-1.53, 4.32, 16.33], [3.53, 2.02, 16.42], [-2.05, 6.52, 16.56], [4.77, 6.33, 16.57], [0.73, 4.4, 16.65], [4.77, 3.1, 17.95], [0.47, 7.54, 18.03], [1.0, 1.26, 18.04], [5.63, 0.93, 18.12], [7.82, 1.36, 18.2], [1.72, 5.67, 18.2], [5.11, 7.77, 18.27], [6.95, 3.52, 18.35], [3.9, 5.12, 18.36], [-1.72, 7.69, 18.44], [0.86, 4.31, 19.77], [4.39, 0.15, 19.77], [3.79, 2.41, 19.88], [6.84, 6.2, 20.04], [1.53, 2.16, 20.02], [4.59, 6.46, 20.05], [2.34, 6.82, 20.21], [8.44, 1.89, 20.34], [-1.34, 4.19, 20.22], [2.21, 0.02, 20.53], [1.76, 5.22, 21.67], [5.26, 7.72, 21.89], [5.24, 0.87, 21.73], [4.04, 5.12, 21.82], [4.37, 2.95, 22.02], [-1.74, 7.31, 22.01], [6.61, 3.37, 21.96], [2.02, 3.03, 22.07], [-0.42, 5.54, 22.03], [7.39, 1.13, 22.17], [-0.91, 8.43, 24.01], [4.41, 6.4, 23.62], [2.06, 6.28, 23.69], [-0.71, 2.13, 23.82], [-1.3, 4.27, 23.53], [1.45, 8.34, 23.41], [6.62, 6.13, 24.16], [3.76, 2.02, 24.22], [1.51, 2.0, 23.92], [3.59, 8.52, 24.02], [5.77, 2.01, 37.8], [4.35, 6.25, 37.8], [1.88, 4.77, 37.94], [-0.92, 3.49, 37.94], [3.51, 3.61, 36.2], [6.61, 4.65, 36.2], [3.53, 8.44, 35.63], [2.0, 6.29, 35.63], [4.64, 6.04, 35.19], [5.47, 2.22, 35.19], [2.43, 4.37, 33.71], [7.69, 3.89, 33.71], [6.58, 6.29, 33.26], [5.06, 4.13, 33.26], [3.56, 6.81, 32.76], [6.56, 1.45, 32.76], [2.69, 4.18, 30.98], [7.43, 4.07, 30.98], [4.94, 2.6, 30.98], [5.18, 5.66, 30.98], [6.58, 1.41, 29.26], [3.56, 6.83, 29.22], [6.58, 6.29, 28.69], [5.05, 4.14, 28.73], [7.67, 3.82, 28.3], [2.48, 4.44, 28.22], [5.55, 2.19, 26.89], [4.52, 6.09, 26.78], [0.49, 4.09, 26.52], [8.08, 2.02, 25.96], [6.54, 4.74, 26.03], [3.62, 3.52, 25.83], [-0.34, 6.32, 37.8], [1.29, 1.94, 37.8], [7.98, 0.45, 37.94], [2.13, 7.81, 37.94], [-2.6, 7.92, 36.2], [3.55, 0.33, 36.2], [0.48, 4.13, 35.63], [8.11, 1.97, 35.63], [1.59, 1.73, 35.19], [-0.63, 6.53, 35.19], [8.53, 0.05, 33.71], [1.58, 8.2, 33.71], [3.53, 1.97, 33.26], [-1.05, 8.44, 33.26], [0.5, 2.49, 32.76], [0.45, 5.76, 32.76], [5.74, 8.5, 30.98], [1.33, 8.39, 30.98], [-1.16, 6.92, 30.98], [2.12, 1.34, 30.98], [0.47, 5.74, 29.27], [0.5, 2.49, 29.25], [3.51, 1.98, 28.69], [-1.04, 8.44, 28.73], [1.6, 8.16, 28.22], [8.54, 0.08, 28.09], [-0.54, 6.52, 26.87], [1.45, 1.66, 26.85], [3.47, 8.45, 26.1], [1.93, 6.2, 25.84], [3.48, 0.4, 25.97], [-2.41, 7.8, 25.68]], "relaxed_positions_A": [[1.73, 5.12, 6.9], [5.41, 7.99, 6.87], [5.15, 0.82, 6.86], [3.92, 5.13, 6.94], [4.37, 2.92, 7.11], [-1.75, 7.25, 7.12], [6.48, 3.27, 7.26], [2.04, 3.06, 7.19], [-0.43, 5.51, 7.07], [7.3, 1.18, 7.28], [-0.76, 8.54, 8.49], [4.39, 6.59, 8.49], [2.03, 6.39, 8.62], [-0.49, 2.27, 8.78], [-1.5, 4.28, 8.74], [1.5, 8.61, 8.81], [6.59, 6.32, 8.9], [4.01, 2.17, 9.13], [1.68, 2.01, 9.09], [6.78, 0.09, 9.14], [-1.33, 7.39, 10.51], [6.59, 3.24, 10.56], [4.06, 5.6, 10.53], [-0.47, 5.25, 10.64], [1.72, 5.67, 10.74], [7.81, 1.36, 10.72], [2.05, 3.47, 10.81], [0.83, 7.83, 10.88], [0.85, 0.79, 10.9], [4.39, 3.39, 10.96], [3.9, 8.62, 12.27], [7.43, 4.45, 12.35], [-2.32, 6.71, 12.36], [3.78, 1.84, 12.5], [4.58, 6.47, 12.59], [1.53, 2.16, 12.59], [-0.73, 2.48, 12.68], [2.32, 6.24, 12.82], [1.72, 8.49, 12.83], [5.25, 4.32, 12.91], [7.82, 0.94, 14.22], [2.2, 3.51, 14.29], [-0.85, 5.11, 14.3], [1.0, 0.86, 14.38], [-1.72, 7.27, 14.46], [4.38, 2.96, 14.46], [0.47, 7.7, 14.54], [5.11, 7.37, 14.61], [5.63, 1.09, 14.62], [1.33, 5.53, 14.7], [5.38, 4.23, 16.01], [1.33, 2.3, 16.09], [8.16, 2.11, 16.1], [2.58, 6.61, 16.24], [4.58, 0.0, 16.33], [-1.53, 4.32, 16.33], [3.53, 2.02, 16.42], [-2.05, 6.52, 16.56], [4.77, 6.33, 16.57], [0.73, 4.4, 16.65], [4.77, 3.1, 17.95], [0.47, 7.54, 18.03], [1.0, 1.26, 18.04], [5.63, 0.93, 18.12], [7.82, 1.36, 18.2], [1.72, 5.67, 18.2], [5.11, 7.77, 18.27], [6.95, 3.52, 18.35], [3.9, 5.12, 18.36], [-1.72, 7.69, 18.44], [0.87, 4.3, 19.73], [4.37, 0.17, 19.8], [3.78, 2.41, 19.83], [6.83, 6.18, 19.99], [1.56, 2.16, 20.04], [4.58, 6.46, 20.06], [2.33, 6.82, 20.18], [8.44, 1.89, 20.3], [-1.32, 4.18, 20.23], [2.2, 0.01, 20.49], [1.77, 5.2, 21.68], [5.24, 7.72, 21.85], [5.24, 0.9, 21.71], [4.04, 5.12, 21.78], [4.4, 2.98, 22.18], [-1.76, 7.3, 21.99], [6.63, 3.37, 21.92], [2.04, 3.01, 22.06], [-0.42, 5.55, 21.98], [7.37, 1.12, 22.17], [-0.96, 8.42, 23.91], [4.41, 6.39, 23.59], [2.06, 6.29, 23.64], [-0.71, 2.15, 23.79], [-1.32, 4.28, 23.51], [1.37, 8.33, 23.36], [6.62, 6.19, 24.08], [3.76, 1.91, 24.19], [1.5, 1.99, 23.91], [3.58, 8.51, 23.97], [5.75, 1.98, 37.8], [4.33, 6.23, 37.8], [1.86, 4.74, 37.93], [-0.94, 3.47, 37.93], [3.49, 3.59, 36.2], [6.59, 4.63, 36.2], [3.51, 8.42, 35.63], [1.99, 6.26, 35.62], [4.62, 6.02, 35.18], [5.45, 2.19, 35.18], [2.41, 4.35, 33.7], [7.67, 3.87, 33.7], [6.56, 6.26, 33.26], [5.04, 4.11, 33.26], [3.54, 6.79, 32.75], [6.54, 1.43, 32.75], [2.67, 4.16, 30.98], [7.41, 4.05, 30.98], [4.92, 2.58, 30.98], [5.16, 5.64, 30.98], [6.55, 1.38, 29.25], [3.55, 6.81, 29.22], [6.58, 6.26, 28.65], [5.03, 4.13, 28.69], [7.63, 3.78, 28.29], [2.46, 4.43, 28.19], [5.54, 2.19, 26.87], [4.51, 6.1, 26.76], [0.43, 4.09, 26.5], [8.05, 1.99, 25.93], [6.51, 4.72, 26.01], [3.62, 3.52, 25.78], [-0.36, 6.3, 37.8], [1.28, 1.92, 37.8], [7.97, 0.43, 37.93], [2.11, 7.79, 37.93], [-2.62, 7.9, 36.2], [3.54, 0.31, 36.2], [0.46, 4.11, 35.63], [8.09, 1.95, 35.62], [1.57, 1.7, 35.18], [-0.65, 6.51, 35.18], [8.51, 0.03, 33.7], [1.57, 8.18, 33.7], [3.51, 1.95, 33.26], [-1.06, 8.42, 33.26], [0.49, 2.47, 32.75], [0.44, 5.74, 32.75], [5.72, 8.48, 30.98], [1.31, 8.36, 30.98], [-1.18, 6.9, 30.98], [2.11, 1.32, 30.98], [0.44, 5.7, 29.27], [0.48, 2.48, 29.25], [3.48, 1.96, 28.68], [-1.07, 8.42, 28.71], [1.57, 8.14, 28.23], [8.52, 0.05, 28.09], [-0.5, 6.55, 26.85], [1.42, 1.64, 26.81], [3.44, 8.43, 26.04], [1.95, 6.16, 25.77], [3.51, 0.44, 25.96], [-2.38, 7.76, 25.62]], "largest_force_eV_per_A": 0.053}, "notes_on_the_results": {"warnings": ["The slab of Dy₂O₃ carries a field, by which its levels are put 0.25 eV lower at the interface than in its middle. The values are less sure for that."]}, "run_times": ["structure search with the learned potential PET-MAD and D3 (164 atoms): 529 s on 16 vCPUs (AMD EPYC).", "r²SCAN+rVV10 potentials and edges of a bulk crystal in our DFT code (40 atoms): 9 s on 16 vCPUs (AMD EPYC).", "HSE06 band edges of a bulk crystal in our DFT code (40 atoms): 116 s on 60 vCPUs (AMD EPYC).", "r²SCAN+rVV10 relaxation of a slab in our DFT code, 7 runs (64 to 164 atoms): 68 to 1,433 s each on 16 vCPUs (AMD EPYC, Intel Xeon).", "r²SCAN+rVV10 single point of a slab in our DFT code, 7 runs (64 to 164 atoms): 78 to 1,013 s each on 16 vCPUs (AMD EPYC, Intel Xeon)."]}